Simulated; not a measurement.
{"property": "how strain changes a point defect's energies", "host": "wurtzite GaN", "formula": "GaN", "defect": "Be on a site of Ga paired with O on a site of N", "symbol": "Be_Ga–O_N", "method": "Plane-wave PAW DFT, in a supercell of 156 sites with one k-point away from Γ, Gaussian smearing of 0.01 eV and no symmetry, at 0 K and without vibrations, dispersion or spin–orbit coupling. Each charge starts from its own lowest site, structure and spin, which a search of many sites, rebonded shapes and random moves had found in r²SCAN and HSE06, without strain and with an older build. HSE06 relaxed the atoms to 0.005 eV/Å without strain, and to 0.01 at each strain of the series. DD-r²SCAN and r²SCAN each moved the atoms again, without strain. Each method has its own lattice and elastic constants, and its cutoff's middle is 510 eV in HSE06, 570 eV in DD-r²SCAN and 570 eV in r²SCAN. DD-r²SCAN is a dielectric-dependent global hybrid on r²SCAN, whose 18.4% of exact exchange is the inverse of r²SCAN's optical permittivity. G₀W₀ gives only the slope of the host's gap, on r²SCAN's orbitals and lattice and among 6×6×2 k-points, and warned that its gap or screening isn't converged. Each relaxed cell was searched for lower electronic states. A strained one starts from the unstrained structure and magnetic order, so another form may come lower under strain. Dipoles come from the stress less the perfect supercell's, averaged over the defect's own symmetry.", "known_error": "Against measurements, and as a share of their mean size, HSE06 missed the volumes of 12 dopants in Si, Ge, GaAs and diamond by 20% on average, the pressure shifts of 16 levels in Si, Ge, GaAs and InP by 19%, and the traceless dipoles of 6 defects in Si and diamond by 26%, with every clear sign right. Most of those levels' shifts are largely the band's own. No other host was checked, and so no oxide or nitride.", "definitions": "Strain and stress are positive in tension. The conventional cell's a lies along x and its b in the plane of x and y, and tensors are listed as xx, yy, zz, yz, xz and xy. The elastic dipole is minus the formation energy's slope in the strain, with the atoms' chemical potentials fixed. The relaxation volume is that energy's slope in the pressure, where 1 Å³ is 6.24 meV/GPa. It's the crystal's change of volume at a fixed number of sites. An atom's listed neighbours are only its nearest, and may leave out bonds that are over about a tenth longer. Under biaxial strain the crystal is a film on the named plane with a free face, and under uniaxial stress a bar along the named direction with free sides, both by linear elasticity. The values hold only for the printed form and its copies under the host's symmetry. Any form on an unlike site or along an unlike bond (basal instead of along c, or the reverse) wasn't strained, though it can lie close in energy and have slopes of the other sign.", "notes": [], "host_crystal": {"space_group": "P6_3mc", "a_b_c_Å": {"HSE06": [3.185, 3.185, 5.178], "DD-r²SCAN": [3.171, 3.171, 5.157], "r²SCAN": [3.184, 3.184, 5.184]}, "volume_per_atom_Å3": {"HSE06": 11.37, "DD-r²SCAN": 11.23, "r²SCAN": 11.38}, "bulk_modulus_GPa": {"HSE06": 199, "DD-r²SCAN": 209, "r²SCAN": 196}, "elastic_constants_in_HSE06_GPa": {"C11": 368, "C12": 134, "C13": 96, "C33": 402, "C44": 101, "C66": 117}, "band_gap_eV": {"HSE06": 3.22, "DD-r²SCAN": 3.81, "r²SCAN": 2.37}, "gap_under_pressure_meV_per_GPa": {"HSE06": 38.6, "DD-r²SCAN": 37.6, "r²SCAN": 35.7, "G₀W₀": 46.2}}, "states": [{"charge": 0, "net_spin_μB": 0, "structure_in_HSE06": {"point_group_within_0.1_Å": "3m", "in_words": "One Be has 3 N at 1.73 Å, and lies 0.33 Å from a site of Ga, which in the perfect crystal has 4 neighbours at a mean 1.95 Å. One O has 3 Ga at 1.94 Å, and lies on a site of N, which in the perfect crystal has 4 neighbours at a mean 1.95 Å.", "nearest_atoms_Å": ["Be 0.00 0.00 -1.20", "O 0.00 0.00 1.20", "N 1.48 -0.85 -1.48", "N 0.00 1.71 -1.48", "N -1.48 -0.85 -1.48", "Ga 0.00 1.87 1.74", "Ga -1.62 -0.93 1.74", "Ga 1.62 -0.93 1.74"]}, "Bader_charges_and_volumes_in_HSE06": "Be +1.73 e and 1.8 Å³; O -1.37 e and 13.7 Å³; the perfect host's Ga +1.69 e and 9.1 Å³; the perfect host's N -1.69 e and 13.7 Å³", "elastic_dipole_eV": {"HSE06": [-9.5, -9.5, -3.0, 0.0, 0.0, 0.0], "DD-r²SCAN": [-9.7, -9.7, -3.4, 0.0, 0.0, 0.0], "r²SCAN": [-9.3, -9.3, -3.7, 0.0, 0.0, 0.0]}, "relaxation_volume_Å3": {"HSE06": -5.9, "DD-r²SCAN": -5.8, "r²SCAN": -6.1}, "slopes_of_the_formation_energy": {"meV_per_%_of_biaxial_strain": {"(0 0 1)": {"HSE06": 176, "DD-r²SCAN": 177, "r²SCAN": 169}}, "meV_per_%_of_strain_under_uniaxial_stress": {"[1 0 0]": {"HSE06": 60, "DD-r²SCAN": 60, "r²SCAN": 57}}}}], "agreement_of_the_methods": "Each of the defect's volumes and slopes has 3 methods. Of the 3 that aren't close to zero, they agree on every sign, and their range is a median 5% of the largest size.", "series_in_HSE06": {"hydrostatic_pressure": {"volume_change_%": [-1.5, 0.0, 1.5], "pressure_GPa": [3.09, 0.0, -2.88], "band_gap_eV": [3.341, 3.225, 3.11], "charge_0": {"change_in_formation_energy_meV": [-117, 0, 104], "mean_distance_from_Be_to_its_3_nearest_N_Å": [1.724, 1.73, 1.736], "mean_distance_from_O_to_its_3_nearest_Ga_Å": [1.941, 1.943, 1.946]}}, "biaxial_strain_on_(0 0 1)": {"strain_%": [-2.0, -1.0, 0.0, 1.0, 2.0], "stress_GPa": [-9.77, -4.71, 0.0, 4.37, 8.4], "volume_change_per_unit_strain": 1.52, "band_gap_eV": [3.321, 3.282, 3.225, 3.094, 2.944], "charge_0": {"change_in_formation_energy_meV": [-377, -182, 0, 170, 325], "mean_distance_from_Be_to_its_3_nearest_N_Å": [1.693, 1.71, 1.73, 1.751, 1.772], "mean_distance_from_O_to_its_3_nearest_Ga_Å": [1.913, 1.927, 1.943, 1.961, 1.979]}}, "uniaxial_stress_along_[1 0 0]": {"strain_%": [-1.0, 0.0, 1.0], "stress_GPa": [-3.15, 0.0, 3.02], "volume_change_per_unit_strain": 0.52, "band_gap_eV": [3.206, 3.225, 3.166], "charge_0": {"change_in_formation_energy_meV": [-61, 0, 58], "mean_distance_from_Be_to_its_3_nearest_N_Å": [1.723, 1.73, 1.737], "mean_distance_from_O_to_its_3_nearest_Ga_Å": [1.937, 1.943, 1.948]}}}, "run_times": ["HSE06 relaxation and search for lower states of the perfect supercell, in the DFT code (156 atoms): 30 s on one H200.", "HSE06 relaxation and search for lower states, in the DFT code (156 atoms): 31 s on one H100.", "HSE06 relaxations and searches for lower states under strain of the perfect supercell, in the DFT code, 3 runs (156 atoms): 46 to 88 s each on one H200.", "HSE06 relaxations and searches for lower states under strain, in the DFT code (156 atoms): 178 s on one H100.", "DD-r²SCAN relaxation and search for lower states of the perfect supercell, in the DFT code (156 atoms): 40 s on one H200.", "DD-r²SCAN relaxation and search for lower states, in the DFT code (156 atoms): 40 s on one H100.", "r²SCAN relaxation and search for lower states of the perfect supercell, in the DFT code (156 atoms): 181 s on 8 vCPUs (AMD EPYC).", "r²SCAN relaxation and search for lower states, in the DFT code (156 atoms): 187 s on 8 vCPUs (AMD EPYC 9755)."]}